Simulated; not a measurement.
{"formula": "K2ThSi3O9", "space_group": "P6_3/m", "property": "Bader charges", "method": {"name": "r²SCAN, with Bader's analysis of the density", "program": "our DFT code", "known_error": "In our tests on over 100 crystals, our DFT code's and VASP's mean charges of an element differed by 0.01 e in the median, and by about 0.3 e at most, in perchlorates, where our DFT code's match a calculation with all the electrons."}, "notes": ["Sites are numbered by element in the order of the structure's list, and are given only where an element's atoms differ by 0.05 e or more.", "A Bader charge is not an oxidation state: in a salt it's usually smaller, and in an alloy it also counts how the atoms share the space.", "Our own script averages the atoms' charges, and gives any maximum of the density on a bond between two like atoms of a non-metal or metalloid to those atoms.", "The values leave out spin–orbit coupling.", "The remaining notes are on the crystal's structure and ground state.", "The gap in r²SCAN is typically 20 to 30% too narrow, by our tests."], "structure": {"cell": {"a": 7.164, "c": 10.596}, "sites": [["K", "4f", "1/3", "2/3", 0.0511], ["Th", "2b", 0, 0, 0], ["Si", "6h", 0.4007, 0.1189, 0.25], ["O", "6h", 0.4802, 0.3779, 0.25], ["O", "12i", 0.0103, 0.7375, 0.6216]], "relaxed_in": "r²SCAN", "starting_structure": "a guess, made by putting other elements into another crystal's structure, and relaxing or resizing it with learned potentials"}, "values": {"mean_charges_e": {"K": 0.89, "Th": 2.88, "Si": 3.32, "O": -1.63}, "charges_of_unlike_sites_e": {"O1": -1.71, "O2": -1.58}, "mean_basin_volumes_Å3": {"K": 21.5, "Th": 18.4, "Si": 2.8, "O": 18.3}}, "ground_state": {"method": "r²SCAN", "program": "our DFT code", "energy_above_hull_meV_per_atom": 0, "magnetic_order": "none"}, "run_times": {"this_property": ["Our DFT code, r²SCAN single point with Bader charges (30 atoms, 108 k-points): 16 s on 16 vCPUs (Intel Xeon)."]}}